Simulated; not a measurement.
{"property": "how strain changes a point defect's energies", "host": "wurtzite AlN", "formula": "AlN", "defect": "Ca on a site of Al", "symbol": "Ca_Al", "method": "Plane-wave PAW DFT, in a supercell of 300 sites with one k-point at Γ, Gaussian smearing of 0.01 eV and no symmetry, at 0 K and without vibrations, dispersion or spin–orbit coupling. Each charge starts from its own lowest site, structure and spin, which a search of many sites, rebonded shapes and random moves had found in r²SCAN and HSE06, without strain and with an older build. HSE06 relaxed the atoms to 0.005 eV/Å without strain, and to 0.01 at each strain of the series. DD-r²SCAN and r²SCAN each moved the atoms again, without strain. Each method has its own lattice and elastic constants, and its cutoff's middle is 510 eV in HSE06, 570 eV in DD-r²SCAN and 570 eV in r²SCAN. DD-r²SCAN is a dielectric-dependent global hybrid on r²SCAN, whose 23.6% of exact exchange is the inverse of r²SCAN's optical permittivity. G₀W₀ gives only the slope of the host's gap, on r²SCAN's orbitals and lattice and among 6×6×2 k-points, and warned that its gap or screening isn't converged. Each relaxed cell was searched for lower electronic states, with an open shell's net spin held. A strained one starts from the unstrained structure and magnetic order, so another form may come lower under strain. Dipoles come from the stress less the perfect supercell's, averaged over the defect's own symmetry. Charged formation energies have Kumagai and Oba's correction, with r²SCAN's static permittivity and its slope in the strain. Their dipoles take the band edge's own slope, in place of the program's estimated offset.", "known_error": "Against measurements, and as a share of their mean size, HSE06 missed the volumes of 12 dopants in Si, Ge, GaAs and diamond by 20% on average, the pressure shifts of 16 levels in Si, Ge, GaAs and InP by 19%, and the traceless dipoles of 6 defects in Si and diamond by 26%, with every clear sign right. Most of those levels' shifts are largely the band's own. No other host was checked, and so no oxide or nitride.", "definitions": "Strain and stress are positive in tension. The conventional cell's a lies along x and its b in the plane of x and y, and tensors are listed as xx, yy, zz, yz, xz and xy. The elastic dipole is minus the formation energy's slope in the strain, with the atoms' chemical potentials fixed. The relaxation volume is that energy's slope in the pressure, where 1 Å³ is 6.24 meV/GPa. It's the crystal's change of volume at a fixed number of sites. An atom's listed neighbours are only its nearest, and may leave out bonds that are over about a tenth longer. A charged defect's values depend on where its electrons go, and have the Fermi level tied to the valence band's top unless they name the conduction band. Where a strain splits either edge, dipoles and slopes take its mean, while the series takes the highest valence state and the lowest conduction one. Under biaxial strain the crystal is a film on the named plane with a free face, and under uniaxial stress a bar along the named direction with free sides, both by linear elasticity. Slopes are for the printed orientation under each equivalent plane or direction. The series takes at each sign the one that lowers the energy most, as if the defect could turn. Each charge is oriented and turned by itself, so the difference of two charges' printed slopes needn't be a level's. The values hold only for the printed form and its copies under the host's symmetry. Any form on an unlike site or along an unlike bond (basal instead of along c, or the reverse) wasn't strained, though it can lie close in energy and have slopes of the other sign.", "notes": [], "host_crystal": {"space_group": "P6_3mc", "a_b_c_Å": {"HSE06": [3.105, 3.105, 4.968], "DD-r²SCAN": [3.094, 3.094, 4.951], "r²SCAN": [3.107, 3.107, 4.979]}, "volume_per_atom_Å3": {"HSE06": 10.37, "DD-r²SCAN": 10.26, "r²SCAN": 10.41}, "bulk_modulus_GPa": {"HSE06": 212, "DD-r²SCAN": 220, "r²SCAN": 210}, "elastic_constants_in_HSE06_GPa": {"C11": 406, "C12": 140, "C13": 110, "C33": 381, "C44": 123, "C66": 133}, "band_gap_eV": {"HSE06": 5.62, "DD-r²SCAN": 6.79, "r²SCAN": 4.91}, "gap_under_pressure_meV_per_GPa": {"HSE06": 43.7, "DD-r²SCAN": 43.8, "r²SCAN": 42.1, "G₀W₀": 47.5}, "dipole_to_add_per_unit_charge_for_the_conduction_band_in_HSE06_eV": [12.2, 12.2, 4.4, 0.0, 0.0, 0.0]}, "states": [{"charge": 1, "net_spin_μB": 2, "structure_in_HSE06": {"point_group_within_0.04_Å": "m", "in_words": "One Ca has 4 N at 2.16 to 2.23 Å and 3 Al at 3.06 to 3.09 Å, and lies 0.16 Å from a site of Al, which in the perfect crystal has 4 neighbours at a mean 1.89 Å. The host's other largest moves are N by 0.42 Å and N by 0.42 Å. The largest moments, in μB, are 0.64 on N, 0.64 on N and 0.14 on Ca.", "nearest_atoms_Å": ["Ca 0.00 0.00 0.00", "N 0.00 -2.10 -0.52", "N 1.90 1.02 -0.58", "N -1.90 1.02 -0.58", "N 0.00 -0.06 2.23", "Al 0.00 -1.94 -2.36", "Al 1.61 0.86 -2.49", "Al -1.61 0.86 -2.49"]}, "Bader_charges_and_volumes_in_HSE06": "Ca +1.46 e and 11.3 Å³; the perfect host's Al +2.48 e and 3.7 Å³; the perfect host's N -2.48 e and 17.0 Å³", "elastic_dipole_eV": {"HSE06": [14.2, 14.2, 20.2, -0.7, 0.0, 0.0], "DD-r²SCAN": [14.9, 14.7, 20.9, -0.8, 0.0, 0.0], "r²SCAN": [14.0, 14.1, 19.7, -0.3, 0.0, 0.0]}, "relaxation_volume_Å3": {"HSE06": 12.5, "DD-r²SCAN": 12.4, "r²SCAN": 12.4}, "relaxation_volume_with_the_Fermi_level_at_the_conduction_band_Å3": {"HSE06": 19.5, "DD-r²SCAN": 19.5, "r²SCAN": 19.1}, "slopes_of_the_formation_energy": {"meV_per_%_of_biaxial_strain": {"(0 0 1)": {"HSE06": -168, "DD-r²SCAN": -179, "r²SCAN": -172}}, "meV_per_%_of_strain_under_uniaxial_stress": {"[1 0 0], [1 1 0], [0 1 0]": {"HSE06": -59, "DD-r²SCAN": -64, "r²SCAN": -62}}}}, {"charge": 0, "net_spin_μB": 1, "structure_in_HSE06": {"point_group_within_0.04_Å": "m", "in_words": "One Ca has 4 N at 2.18 to 2.23 Å and 5 Al at 3.07 to 3.16 Å, and lies on a site of Al, which in the perfect crystal has 4 neighbours at a mean 1.89 Å. The host's other largest moves are N by 0.45 Å. The largest moments, in μB, are 0.65 on N.", "nearest_atoms_Å": ["Ca 0.00 0.00 0.00", "N 1.86 0.98 -0.57", "N 0.08 -2.10 -0.57", "N -1.84 1.06 -0.64", "N 0.07 -0.04 2.23", "Al 1.69 0.88 -2.40", "Al 0.08 -1.91 -2.40", "Al -1.53 0.88 -2.54", "Al -3.15 -0.08 0.13", "Al -1.51 2.77 0.13"]}, "Bader_charges_and_volumes_in_HSE06": "Ca +1.44 e and 11.1 Å³", "elastic_dipole_eV": {"HSE06": [17.6, 17.6, 13.7, -0.5, 0.8, 0.0], "DD-r²SCAN": [18.4, 18.3, 14.2, -0.5, 0.9, -0.1], "r²SCAN": [17.4, 17.3, 13.3, -0.4, 0.7, -0.1]}, "relaxation_volume_Å3": {"HSE06": 12.2, "DD-r²SCAN": 12.2, "r²SCAN": 12.1}, "slopes_of_the_formation_energy": {"meV_per_%_of_biaxial_strain": {"(0 0 1)": {"HSE06": -273, "DD-r²SCAN": -286, "r²SCAN": -274}}, "meV_per_%_of_strain_under_uniaxial_stress": {"[1 0 0], [1 1 0], [0 1 0]": {"HSE06": -97, "DD-r²SCAN": -102, "r²SCAN": -98}}}}, {"charge": -1, "net_spin_μB": 0, "structure_in_HSE06": {"point_group_within_0.1_Å": "3m", "in_words": "One Ca has 4 N at 2.19 to 2.24 Å and 12 Al at 3.08 to 3.16 Å, and lies on a site of Al, which in the perfect crystal has 4 neighbours at a mean 1.89 Å. The host's other largest moves are N by 0.32 Å, N by 0.32 Å and N by 0.32 Å.", "nearest_atoms_Å": ["Ca 0.00 0.00 0.00", "N 1.81 1.05 -0.64", "N -1.81 1.05 -0.64", "N 0.00 -2.09 -0.64", "N 0.00 0.00 2.24", "Al 1.60 0.93 -2.46", "Al -1.60 0.93 -2.46", "Al 0.00 -1.85 -2.46", "Al 3.16 0.03 0.04", "Al -1.56 0.90 2.58", "Al -3.16 0.03 0.04", "Al 1.56 0.90 2.58", "Al 1.60 2.72 0.04", "Al -1.60 2.72 0.04", "Al 1.56 -2.75 0.04", "Al 0.00 -1.81 2.58", "Al -1.56 -2.75 0.04"]}, "Bader_charges_and_volumes_in_HSE06": "Ca +1.43 e and 11.0 Å³", "elastic_dipole_eV": {"HSE06": [22.1, 22.1, 8.0, 0.0, 0.0, 0.0], "DD-r²SCAN": [23.0, 23.0, 8.3, 0.0, 0.0, 0.0], "r²SCAN": [21.8, 21.8, 7.6, 0.0, 0.0, 0.0]}, "relaxation_volume_Å3": {"HSE06": 12.7, "DD-r²SCAN": 12.7, "r²SCAN": 12.6}, "relaxation_volume_with_the_Fermi_level_at_the_conduction_band_Å3": {"HSE06": 5.7, "DD-r²SCAN": 5.7, "r²SCAN": 5.8}, "slopes_of_the_formation_energy": {"meV_per_%_of_biaxial_strain": {"(0 0 1)": {"HSE06": -396, "DD-r²SCAN": -413, "r²SCAN": -395}}, "meV_per_%_of_strain_under_uniaxial_stress": {"[1 0 0], [1 1 0], [0 1 0]": {"HSE06": -141, "DD-r²SCAN": -147, "r²SCAN": -141}}}}], "levels": [{"transition": "(+1/0)", "above_the_valence_band_eV": {"HSE06": 0.48, "DD-r²SCAN": 1.01, "r²SCAN": 0.08}, "growth_of_its_distance_from_the_valence_band_meV_per_GPa": {"HSE06": -2, "DD-r²SCAN": -1, "r²SCAN": -2}, "growth_of_its_distance_from_the_conduction_band_meV_per_GPa": {"HSE06": 45, "DD-r²SCAN": 45, "r²SCAN": 44}}, {"transition": "(0/-1)", "above_the_valence_band_eV": {"HSE06": 1.02, "DD-r²SCAN": 1.57, "r²SCAN": 0.6}, "growth_of_its_distance_from_the_valence_band_meV_per_GPa": {"HSE06": 3, "DD-r²SCAN": 3, "r²SCAN": 3}, "growth_of_its_distance_from_the_conduction_band_meV_per_GPa": {"HSE06": 41, "DD-r²SCAN": 41, "r²SCAN": 39}}], "agreement_of_the_methods": "Each of the defect's volumes and slopes has 3 methods. Of the 13 that aren't close to zero, they agree on every sign, and their range is a median 4% of the largest size.", "series_in_HSE06": {"hydrostatic_pressure": {"volume_change_%": [-1.5, 0.0, 1.5], "pressure_GPa": [3.27, 0.0, -3.08], "band_gap_eV": [5.761, 5.623, 5.485], "charge_+1": {"change_in_formation_energy_meV": [249, 0, -245], "the_same_at_the_conduction_band_meV": [387, 0, -382], "mean_distance_from_Ca_to_its_4_nearest_N_Å": [2.2, 2.212, 2.224]}, "charge_0": {"change_in_formation_energy_meV": [244, 0, -240], "mean_distance_from_Ca_to_its_4_nearest_N_Å": [2.191, 2.203, 2.215]}, "charge_-1": {"change_in_formation_energy_meV": [253, 0, -249], "mean_distance_from_Ca_to_its_4_nearest_N_Å": [2.191, 2.203, 2.214]}, "(+1/0)_above_the_valence_band_eV": [0.471, 0.476, 0.48], "(0/-1)_above_the_valence_band_eV": [1.026, 1.017, 1.008]}, "biaxial_strain_on_(0 0 1)": {"strain_%": [-2.0, -1.0, 0.0, 1.0, 2.0], "stress_GPa": [-10.51, -5.05, 0.0, 4.65, 8.92], "volume_change_per_unit_strain": 1.42, "band_gap_eV": [6.014, 5.84, 5.623, 5.405, 5.189], "rise_of_the_valence_top_beyond_its_mean_slope_meV": [28, -2, 0, -4, -15], "charge_+1": {"change_in_formation_energy_meV": [330, 157, 0, -178, -375], "the_same_at_the_conduction_band_meV": [721, 375, 0, -395, -809], "mean_distance_from_Ca_to_its_4_nearest_N_Å": [2.185, 2.198, 2.212, 2.226, 2.241]}, "charge_0": {"change_in_formation_energy_meV": [522, 268, 0, -277, -562], "mean_distance_from_Ca_to_its_4_nearest_N_Å": [2.178, 2.19, 2.203, 2.217, 2.232]}, "charge_-1": {"change_in_formation_energy_meV": [745, 395, 0, -396, -789], "mean_distance_from_Ca_to_its_4_nearest_N_Å": [2.179, 2.19, 2.203, 2.216, 2.23]}, "(+1/0)_above_the_valence_band_eV": [0.668, 0.586, 0.476, 0.376, 0.289], "(0/-1)_above_the_valence_band_eV": [1.24, 1.144, 1.017, 0.898, 0.789]}, "uniaxial_stress_along_[1 0 0]_unless_another_is_named": {"strain_%": [-1.0, 0.0, 1.0], "stress_GPa": [-3.53, 0.0, 3.35], "volume_change_per_unit_strain": 0.51, "band_gap_eV": [5.698, 5.623, 5.544], "charge_+1": {"change_in_formation_energy_meV": [53, 0, -66], "the_same_at_the_conduction_band_meV": [128, 0, -145], "mean_distance_from_Ca_to_its_4_nearest_N_Å": [2.206, 2.212, 2.218]}, "charge_0": {"direction": ["[1 1 0]", null, "[1 0 0]"], "change_in_formation_energy_meV": [93, 0, -102], "mean_distance_from_Ca_to_its_4_nearest_N_Å": [2.199, 2.203, 2.209]}, "charge_-1": {"change_in_formation_energy_meV": [138, 0, -143], "mean_distance_from_Ca_to_its_4_nearest_N_Å": [2.198, 2.203, 2.207]}, "(+1/0)_above_the_valence_band_eV": [0.515, 0.476, 0.44], "(0/-1)_above_the_valence_band_eV": [1.062, 1.017, 0.976]}}, "run_times": ["HSE06 relaxation and search for lower states of the perfect supercell, in the DFT code (300 atoms): 30 s on one H100.", "HSE06 relaxation and search for lower states, in the DFT code, 3 runs (300 atoms): 27 to 33 s each on one H200.", "HSE06 relaxations and searches for lower states under strain of the perfect supercell, in the DFT code, 4 runs (300 atoms): 50 to 97 s each on one H200.", "HSE06 relaxations and searches for lower states under strain, in the DFT code, 3 runs (300 atoms): 173 to 187 s each on one H200.", "DD-r²SCAN relaxation and search for lower states of the perfect supercell, in the DFT code (300 atoms): 43 s on one H200.", "DD-r²SCAN relaxation and search for lower states, in the DFT code, 3 runs (300 atoms): 38 to 52 s each on one H200.", "r²SCAN relaxation and search for lower states of the perfect supercell, in the DFT code (300 atoms): 66 s on 16 vCPUs (AMD EPYC).", "r²SCAN relaxation and search for lower states, in the DFT code, 3 runs (300 atoms): 116 to 314 s each on 16 vCPUs (AMD EPYC, Intel Xeon)."]}